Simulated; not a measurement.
{"series": "Wet etching by OH⁻, with 4 further water molecules: M(OH)₃–OM(OH)₃", "what_changes": "the element M", "about": "These values are gathered from the members' own records, and the series may have further members that aren't given here. A pair of members is compared in the methods that have both. The methods disagree on it if two put it in opposite orders, each by more than any stated margin, and it's otherwise too close to tell if one is within that margin. Signs are counted likewise. A percentage is null where the mean size is within the margin. Agreement between methods doesn't show that they're right.", "quantities": [{"quantity": "the free-energy barrier at 25 °C, in kJ/mol, as the largest rise from the separate reactants, their complex or an intermediate", "methods_and_checks": ["Each cluster is a free molecule, whose name gives the bond that breaks after a dash, or as atoms 1 and 2 of its SMILES, and one step's rate isn't a film's etch rate. The functionals' values are def2-TZVPD single points by PySCF 2.15.1, in SMD water unless another continuum is named, on B3LYP-D4's structures, which a learned potential proposed, and with B3LYP-D4's vibrations. Any CCSD(T) is Psi4 1.11's DLPNO, with MP2's correction to the basis limit and ωB97M-V's solvation. The separate reactants are the cluster alone, and the etchant with its waters, each at 1 mol/L but for water, which is pure. Every method's barrier is along the path whose top is the lowest found by ωB97M-V, though it may start from a minimum beside that path, and every method's highest free energy is on that same path, which needn't be the lowest by the other methods. These calculations missed their check against measurements. ωB97M-V's barriers are 13 kJ/mol (17%) off on average for molecules in water, and order 49 of 53 clearly different pairs rightly, but its differences are about as far off as the measured ones are large. Against films' etch rates it's 27 kJ/mol (30%) off for Si, Ge and their compounds, and 44 (54%) too low for metals' oxides. It orders only 24 of 35 clear pairs of films rightly, and wrongly makes nitride faster than silica in dilute HF, and Ge slower than Si in H₂O₂.", "Water's own path also runs in such a bath, so a barrier above water's doesn't mean that this etchant slows the step.", {"for": ["Sn(OH)₃–OSn(OH)₃", "Ti(OH)₃–OTi(OH)₃", "Zr(OH)₃–OZr(OH)₃", "Hf(OH)₃–OHf(OH)₃"], "about": "A metal starts with at most four neighbours here, fewer than it has in many solids, and so may react far more easily than its film. Its levels include its uptake of water, which is taken to be fast, so they aren't like for like with a nonmetal's. It can take up only the case's own few waters, which it shares with any second metal, so it may still have too few."}], "members": [{"member": "Si(OH)₃–OSi(OH)₃", "note": "Associative.", "ωB97M-V": 65.3, "PBE0-D3(BJ)": 66.3, "r²SCAN-D4": 60.8, "LC-ωPBE-D3(BJ)": 64.8, "ωB97M-V in C-PCM": 62.7}, {"member": "Ge(OH)₃–OGe(OH)₃", "note": "Associative.", "ωB97M-V": 35.4, "PBE0-D3(BJ)": 32.8, "r²SCAN-D4": 31.0, "LC-ωPBE-D3(BJ)": 35.9, "ωB97M-V in C-PCM": 33.6}, {"member": "Sn(OH)₃–OSn(OH)₃", "note": "Hydrolysis.", "ωB97M-V": 45.2, "PBE0-D3(BJ)": 41.5, "r²SCAN-D4": 46.8, "LC-ωPBE-D3(BJ)": 43.6, "ωB97M-V in C-PCM": 49.6}, {"member": "Ti(OH)₃–OTi(OH)₃", "note": "Hydrolysis.", "ωB97M-V": 37.7, "PBE0-D3(BJ)": 44.1, "r²SCAN-D4": 41.7, "LC-ωPBE-D3(BJ)": 38.0, "ωB97M-V in C-PCM": 37.0}, {"member": "Zr(OH)₃–OZr(OH)₃", "note": "Hydrolysis.", "ωB97M-V": 45.8, "PBE0-D3(BJ)": 36.8, "r²SCAN-D4": 39.2, "LC-ωPBE-D3(BJ)": 45.1, "ωB97M-V in C-PCM": 43.8}, {"member": "Hf(OH)₃–OHf(OH)₃", "note": "Hydrolysis.", "ωB97M-V": 56.4, "PBE0-D3(BJ)": 57.8, "r²SCAN-D4": 54.3, "LC-ωPBE-D3(BJ)": 58.5, "ωB97M-V in C-PCM": 53.3}], "agreement": {"margin": 4.0, "all methods": {"on_each_member's_sign": {"agree": 6, "disagree": 0}, "on_each_pair's_order": {"agree": 9, "disagree": 1, "too_close_to_tell": 5}}, "PBE0-D3(BJ) against ωB97M-V": {"on_each_member's_sign": {"agree": 6, "disagree": 0}, "on_each_pair's_order": {"agree": 10, "disagree": 1, "too_close_to_tell": 4}, "mean_difference": -1.08, "mean_absolute_difference_as_percent_of_the_mean_size": 8.4, "mean_absolute_difference_in_changes_between_members_as_percent_of_their_mean_size": 46.5}, "r²SCAN-D4 against ωB97M-V": {"on_each_member's_sign": {"agree": 6, "disagree": 0}, "on_each_pair's_order": {"agree": 12, "disagree": 0, "too_close_to_tell": 3}, "mean_difference": -2.0, "mean_absolute_difference_as_percent_of_the_mean_size": 8.1, "mean_absolute_difference_in_changes_between_members_as_percent_of_their_mean_size": 35.7}, "LC-ωPBE-D3(BJ) against ωB97M-V": {"on_each_member's_sign": {"agree": 6, "disagree": 0}, "on_each_pair's_order": {"agree": 13, "disagree": 0, "too_close_to_tell": 2}, "mean_difference": 0.0167, "mean_absolute_difference_as_percent_of_the_mean_size": 2.0, "mean_absolute_difference_in_changes_between_members_as_percent_of_their_mean_size": 11.1}, "ωB97M-V in C-PCM against ωB97M-V": {"on_each_member's_sign": {"agree": 6, "disagree": 0}, "on_each_pair's_order": {"agree": 12, "disagree": 0, "too_close_to_tell": 3}, "mean_difference": -0.967, "mean_absolute_difference_as_percent_of_the_mean_size": 5.1, "mean_absolute_difference_in_changes_between_members_as_percent_of_their_mean_size": 21.0}}}, {"quantity": "the path's highest free energy above the separate reactants at 25 °C, in kJ/mol", "methods_and_checks": ["Each cluster is a free molecule, whose name gives the bond that breaks after a dash, or as atoms 1 and 2 of its SMILES, and one step's rate isn't a film's etch rate. The functionals' values are def2-TZVPD single points by PySCF 2.15.1, in SMD water unless another continuum is named, on B3LYP-D4's structures, which a learned potential proposed, and with B3LYP-D4's vibrations. Any CCSD(T) is Psi4 1.11's DLPNO, with MP2's correction to the basis limit and ωB97M-V's solvation. The separate reactants are the cluster alone, and the etchant with its waters, each at 1 mol/L but for water, which is pure. Every method's barrier is along the path whose top is the lowest found by ωB97M-V, though it may start from a minimum beside that path, and every method's highest free energy is on that same path, which needn't be the lowest by the other methods. These calculations missed their check against measurements. ωB97M-V's barriers are 13 kJ/mol (17%) off on average for molecules in water, and order 49 of 53 clearly different pairs rightly, but its differences are about as far off as the measured ones are large. Against films' etch rates it's 27 kJ/mol (30%) off for Si, Ge and their compounds, and 44 (54%) too low for metals' oxides. It orders only 24 of 35 clear pairs of films rightly, and wrongly makes nitride faster than silica in dilute HF, and Ge slower than Si in H₂O₂.", "Water's own path also runs in such a bath, so a barrier above water's doesn't mean that this etchant slows the step.", {"for": ["Sn(OH)₃–OSn(OH)₃", "Ti(OH)₃–OTi(OH)₃", "Zr(OH)₃–OZr(OH)₃", "Hf(OH)₃–OHf(OH)₃"], "about": "A metal starts with at most four neighbours here, fewer than it has in many solids, and so may react far more easily than its film. Its levels include its uptake of water, which is taken to be fast, so they aren't like for like with a nonmetal's. It can take up only the case's own few waters, which it shares with any second metal, so it may still have too few."}], "members": [{"member": "Si(OH)₃–OSi(OH)₃", "ωB97M-V": 33.9, "PBE0-D3(BJ)": 28.9, "r²SCAN-D4": 21.5, "LC-ωPBE-D3(BJ)": 39.1, "ωB97M-V in C-PCM": 20.6}, {"member": "Ge(OH)₃–OGe(OH)₃", "ωB97M-V": 5.0, "PBE0-D3(BJ)": 5.3, "r²SCAN-D4": -4.7, "LC-ωPBE-D3(BJ)": 16.3, "ωB97M-V in C-PCM": -10.8}, {"member": "Sn(OH)₃–OSn(OH)₃", "ωB97M-V": -109.1, "PBE0-D3(BJ)": -88.6, "r²SCAN-D4": -116.1, "LC-ωPBE-D3(BJ)": -99.6, "ωB97M-V in C-PCM": -127.5}, {"member": "Ti(OH)₃–OTi(OH)₃", "ωB97M-V": -2.4, "PBE0-D3(BJ)": -3.1, "r²SCAN-D4": -5.3, "LC-ωPBE-D3(BJ)": 1.0, "ωB97M-V in C-PCM": -20.2}, {"member": "Zr(OH)₃–OZr(OH)₃", "ωB97M-V": -73.2, "PBE0-D3(BJ)": -47.9, "r²SCAN-D4": -68.4, "LC-ωPBE-D3(BJ)": -65.4, "ωB97M-V in C-PCM": -129.4}, {"member": "Hf(OH)₃–OHf(OH)₃", "ωB97M-V": -96.4, "PBE0-D3(BJ)": -60.8, "r²SCAN-D4": -85.6, "LC-ωPBE-D3(BJ)": -87.0, "ωB97M-V in C-PCM": -156.4}], "agreement": {"margin": 4.0, "all methods": {"on_each_member's_sign": {"agree": 4, "disagree": 1, "too_close_to_tell": 1}, "on_each_pair's_order": {"agree": 12, "disagree": 1, "too_close_to_tell": 2}}, "PBE0-D3(BJ) against ωB97M-V": {"on_each_member's_sign": {"agree": 5, "disagree": 0, "too_close_to_tell": 1}, "on_each_pair's_order": {"agree": 15, "disagree": 0}, "mean_difference": 12.7, "mean_absolute_difference_as_percent_of_the_mean_size": 27.3, "mean_absolute_difference_in_changes_between_members_as_percent_of_their_mean_size": 27.6}, "r²SCAN-D4 against ωB97M-V": {"on_each_member's_sign": {"agree": 4, "disagree": 1, "too_close_to_tell": 1}, "on_each_pair's_order": {"agree": 14, "disagree": 0, "too_close_to_tell": 1}, "mean_difference": -2.73, "mean_absolute_difference_as_percent_of_the_mean_size": 14.9, "mean_absolute_difference_in_changes_between_members_as_percent_of_their_mean_size": 15.0}, "LC-ωPBE-D3(BJ) against ωB97M-V": {"on_each_member's_sign": {"agree": 5, "disagree": 0, "too_close_to_tell": 1}, "on_each_pair's_order": {"agree": 15, "disagree": 0}, "mean_difference": 7.77, "mean_absolute_difference_as_percent_of_the_mean_size": 14.6, "mean_absolute_difference_in_changes_between_members_as_percent_of_their_mean_size": 5.0}, "ωB97M-V in C-PCM against ωB97M-V": {"on_each_member's_sign": {"agree": 4, "disagree": 1, "too_close_to_tell": 1}, "on_each_pair's_order": {"agree": 13, "disagree": 1, "too_close_to_tell": 1}, "mean_difference": -30.2, "mean_absolute_difference_as_percent_of_the_mean_size": 56.7, "mean_absolute_difference_in_changes_between_members_as_percent_of_their_mean_size": 32.6}}}]}